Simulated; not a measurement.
{"series": "Pairs of Ge on a site of Y with a defect on a site of Y in bixbyite Y2O3, at the charge +1", "what_changes": "the partner", "about": "These values are gathered from the members' own records, and the series may have further members that aren't given here. A pair of members is compared in the methods that have both. The methods disagree on it if two put it in opposite orders, each by more than any stated margin, and it's otherwise too close to tell if one is within that margin. Signs are counted likewise. A percentage is null where the mean size is within the margin. Agreement between methods doesn't show that they're right.", "quantities": [{"quantity": "the relaxation volume with the Fermi level tied to the conduction band's edge, in Å³", "methods_and_checks": ["Plane-wave PAW DFT, from supercells' stresses, with each method on its own lattice. Against measurements, and as a share of their mean size, HSE06 missed the volumes of 12 dopants in Si, Ge, GaAs and diamond by 20% on average, the pressure shifts of 16 levels in Si, Ge, GaAs and InP by 19%, and the traceless dipoles of 6 defects in Si and diamond by 26%, with every clear sign right. Most of those levels' shifts are largely the band's own. No other host was checked, and so no oxide or nitride."], "members": [{"member": "Al on a site of Y", "HSE06": -18.4, "DD-r²SCAN": -19.4, "r²SCAN": -19.3}, {"member": "Ca on a site of Y", "HSE06": -1.0, "DD-r²SCAN": -1.9, "r²SCAN": -2.2}], "agreement": {"margin": 0.7, "all methods": {"on_each_member's_sign": {"agree": 2, "disagree": 0}, "on_each_pair's_order": {"agree": 1, "disagree": 0}}, "DD-r²SCAN against HSE06": {"on_each_member's_sign": {"agree": 2, "disagree": 0}, "on_each_pair's_order": {"agree": 1, "disagree": 0}, "mean_difference": -0.95, "mean_absolute_difference_as_percent_of_the_mean_size": 9.8, "mean_absolute_difference_in_changes_between_members_as_percent_of_their_mean_size": 0.6}, "r²SCAN against HSE06": {"on_each_member's_sign": {"agree": 2, "disagree": 0}, "on_each_pair's_order": {"agree": 1, "disagree": 0}, "mean_difference": -1.05, "mean_absolute_difference_as_percent_of_the_mean_size": 10.8, "mean_absolute_difference_in_changes_between_members_as_percent_of_their_mean_size": 1.7}}}]}